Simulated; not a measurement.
{"formula": "Fr2GeCl4", "space_group": "I4/mmm", "property": "relaxed structure and formation energy", "method": {"name": "r²SCAN+rVV10", "program": "dft", "known_error": "On compounds with a large volume per atom in our tests, it missed measured formation enthalpies by 0.06 eV per atom and volumes by 1.7% on average."}, "notes": ["A learned potential took the relaxation's first steps, and DFT finished it. No distortion of lower symmetry was looked for, except any that an order of spins or orbitals brings, so the crystal may be unstable against one.", "The values with spin–orbit coupling rest on a further run, with no atom moved. All the others leave it out.", "The hull is built from a list of measured and predicted phases of these elements, in the same method. Most of those were relaxed by a learned potential and then loosely by DFT, which in a few left the potential's cell as it was.", "A label such as Cl1 counts that element's sites, in the structure's order.", "Our list of phases has no other structure of this formula, so none was compared.", "Nearly all the compounds of Fr from which the hull is built are copies of like elements' compounds, so a missing competing phase is likelier than usual.", "Francium has no stable isotope, so this crystal is radioactive.", "The gap of a halide in r²SCAN+rVV10 is typically 25 to 35% too narrow, by our tests."], "values": {"formation_energy_eV_per_atom": -1.752, "energy_above_hull_meV_per_atom": 25, "band_gap_eV": 1.71, "gap_is_direct": true, "least_direct_gap_eV": 1.71, "density_g_per_cm3": 4.58, "volume_Å3_per_atom": 34.23, "magnetic_order": "none", "formation_energy_with_spin_orbit_eV_per_atom": -1.751, "band_gap_with_spin_orbit_eV": 1.65, "least_direct_gap_with_spin_orbit_eV": 1.65, "dimensions_of_bonding": 3, "is_polar": false, "nearest_neighbours_Å": {"Ge–Cl": 2.63, "Fr–Cl": 3.52}, "neighbours": {"Fr": "9 Cl (1 at 3.52, 4 at 3.62 and 4 at 3.72 Å)", "Ge": "6 Cl (4 at 2.63 and 2 at 2.67 Å) [GeCl₆ octahedron]", "Cl1": "2 Ge at 2.63 Å (180° apart) and 4 Fr at 3.62 Å", "Cl2": "1 Ge at 2.67 Å and 5 Fr (1 at 3.52 and 4 at 3.72 Å)"}, "lowest_mixture_of_other_formulas": [{"formula": "FrGeCl3", "space_group": "R3m", "share_of_atoms": 0.714, "formation_energy_eV_per_atom": -1.582, "structure_is_by_analogy": true}, {"formula": "FrCl", "space_group": "Pm-3m", "share_of_atoms": 0.286, "formation_energy_eV_per_atom": -2.266, "structure_is_by_analogy": true}], "energy_above_that_mixture_meV_per_atom": 25}, "structure": {"cell": {"a": 5.253, "c": 17.363}, "sites": [["Fr", "4e", 0, 0, 0.3563], ["Ge", "2a", 0, 0, 0], ["Cl", "4c", 0, 0.5, 0], ["Cl", "4e", 0, 0, 0.1536]], "relaxed_in": "r²SCAN+rVV10", "before_relaxation": {"source": "a guess, made by putting other elements into a structure that a learned potential had relaxed, and scaling its cell", "space_group": "I4/mmm", "cell": {"a": 5.413, "c": 16.834}, "sites": [["Fr", "4e", 0, 0, 0.3582], ["Ge", "2a", 0, 0, 0], ["Cl", "4c", 0, 0.5, 0], ["Cl", "4e", 0, 0, 0.1622]]}}, "notes_on_the_results": {"notes": ["Through its 6 Cl, Ge shares corners with 4 Ge (Ge–Cl–Ge 180°). That count leaves out Fr.", "The formation energy is relative to bcc Fr (a calculated form, as the solid has never been made), diamond Ge and Cl₂ molecules.", "No moments survive from a start with parallel spins.", "The band gap is direct, at the zone-boundary point k = (0.5, 0.5, 0). Here k is in the reciprocal axes of the conventional cell."]}, "run_times": {"relaxation_and_ground_state": ["The learned potential PET-MAD, first guess at the structure, which DFT may not use (7 atoms): 15 s on 4 vCPUs (AMD EPYC).", "r²SCAN+rVV10 single point, 3 runs (7 atoms): from 12 s (32 k-points) to 42 s (36 k-points, spin-polarised) on 4 vCPUs, summing to 69 s.", "r²SCAN+rVV10 relaxation (7 atoms, 36 k-points, 6 steps): 1.8 min on 4 vCPUs (Intel Xeon).", "r²SCAN+rVV10 single point with band energies, 6 runs (7 atoms, 36 k-points): from 12 s (bands at 16 k-points) to 25 s (bands at 7 k-points) on 4 vCPUs, summing to 2.1 min.", "r²SCAN+rVV10+SOC single point with band energies (7 atoms, 32 k-points, bands at 6 k-points): 45 s on 4 vCPUs (AMD EPYC).", "Together these used 24 vCPU-minutes."]}}